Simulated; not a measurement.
{"series": "Adsorption of compounds of Ta on Mo(110), with half a layer of O in threefold hollows (2×1)", "what_changes": "the ligands", "about": "These values are gathered from the members' own records, and the series may have further members that aren't given here. A pair of members is compared in the methods that have both. The methods disagree on it if two put it in opposite orders, each by more than any stated margin, and it's otherwise too close to tell if one is within that margin. Signs are counted likewise. A percentage is null where the mean size is within the margin. Agreement between methods doesn't show that they're right.", "quantities": [{"quantity": "adsorption energy, in eV", "methods_and_checks": ["Plane-wave PAW DFT, with one adsorbate in a periodic slab's cell. A learned potential proposed the poses, r²SCAN+rVV10 relaxed the best, and the other functionals took its lowest structure, which they relaxed again on metals and left as it was elsewhere, so another form may be lower in them. Each value is for the lowest structure found in which the adsorbate stays whole, counted from the clean slab and the free adsorbate, and is negative for binding. A member that reacted in every start, or in effect in its lowest structure, is missing. Reactions weren't searched for and no barrier was calculated, so a member with no remark on a lower product may be only metastable too. Members can also differ in their cell, as each one's coverage shows, and unlike surfaces in their slab's thickness and in how fully they're ended."], "members": [{"member": "TaCl5", "note": "0.9 per nm²; Ta bonded to the surface's O at 1.96 Å; the search also met a lower product of a reaction, at -3.44 eV in r²SCAN+rVV10; its class is unchecked against measurements", "r²SCAN+rVV10": -2.13, "rev-vdW-DF2": -1.77}, {"member": "Ta(NMe2)5", "note": "0.9 per nm²; H partly bonded to the surface's Mo at 2.33 Å; the search also met a lower product of a reaction, at -2.40 eV in r²SCAN+rVV10; its class is unchecked against measurements", "r²SCAN+rVV10": -1.45, "rev-vdW-DF2": -1.21, "vdW-DF2": -1.06}, {"member": "Ta(NtBu)(NEt2)3", "note": "0.6 per nm²; Ta bonded to the surface's O at 2.29 Å; its class is unchecked against measurements", "r²SCAN+rVV10": -2.26, "rev-vdW-DF2": -1.69, "vdW-DF2": -0.87}], "agreement": {"margin": 0.05, "all methods": {"on_each_member's_sign": {"agree": 3, "disagree": 0}, "on_each_pair's_order": {"agree": 1, "disagree": 2}}, "rev-vdW-DF2 against r²SCAN+rVV10": {"on_each_member's_sign": {"agree": 3, "disagree": 0}, "on_each_pair's_order": {"agree": 2, "disagree": 1}, "mean_difference": 0.39, "mean_absolute_difference_as_percent_of_the_mean_size": 20.0, "mean_absolute_difference_in_changes_between_members_as_percent_of_their_mean_size": 40.7}, "vdW-DF2 against r²SCAN+rVV10": {"on_each_member's_sign": {"agree": 2, "disagree": 0}, "on_each_pair's_order": {"agree": 0, "disagree": 1}, "mean_difference": 0.89, "mean_absolute_difference_as_percent_of_the_mean_size": 48.0, "mean_absolute_difference_in_changes_between_members_as_percent_of_their_mean_size": 123.5}}}]}